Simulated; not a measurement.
{"material": "P4₁2₁2 Ti₅Si₄(001) on F-43m BAs(100)", "family": "metals on semiconductors and insulators", "design": {"substrate": "BAs", "film": "Ti5Si4", "fit": 1}, "method": "One abrupt interface between two stoichiometric slabs in vacuum, at 0 K, with the film strained to the substrate. Indices are on the axes of each space group's standard setting. Each crystal was relaxed beforehand in r²SCAN+rVV10 in VASP. The learned potential PET-MAD ranked its faces and endings, and with D3 chose the arrangement, and but for magnetic metals and some other magnets set the film's thinning and inner displacements and each slab's far face, which DFT holds as they are. r²SCAN+rVV10 in our DFT code (PAW, 480 eV, dipole correction) relaxed up to 6 Å on each side of the interface, and the same atoms of each slab alone, for up to three pairs of endings. The values are those of the pair with the highest work of separation less the cost of its two cuts, which is the potential's less what the bare slabs gain in DFT. Band edges are those of the unstrained bulk crystals in HSE06, plus any spin–orbit shift from r²SCAN in VASP, lined up by the atoms' potentials in each slab's middle, and followed to the interface along any field there.", "check_against_measurements": {"summary": "The barriers were compared with published measurements on 249 pairs, whatever face was measured and with a pair's two barriers related by its measured gap, and were 0.45 eV off for electrons and 0.53 for holes (root mean square), with the largest misses on wide gaps. Their differences between two substrates under one metal beat predicting none, though for electrons only narrowly without the gaps of over 5 eV, but those between two metals on one substrate didn't: they were 0.44 eV off against 0.38, though 70% of those measured at 0.2 eV or more had the right sign. The works were compared with those of 62 pairs, mostly from liquid drops on ceramics or glass and then raised by 28% (the median by which the solid metals' calculated surface energies exceed their liquids' measured surface tensions), and were 0.76 J/m² too high on average, most of all on nitrides, SiC and diamond, and their differences were worse than predicting none (1.04 against 0.54 J/m²). The dipole is unchecked. Where two metals' barriers were calculated to differ by 0.65 eV or more, the measured difference was typically a third of that, so a ranking of metals is the calculation's, and may not hold in real contacts. The 25 electron barriers that were calculated at 0.6 eV or less, with 1.5 eV or more for holes, were 0.5 eV too low on average. About a fifth of the library was added after this comparison: most of its magnets, ordered alloys and semimetals, every crystal of over 24 atoms, and those with Pr, Nd or a noble gas. Eleven electron barriers with those metals, seven of them Cr's, were then 0.77 eV off, or 0.43 without Cr on BN, which was 2.2 eV too low. Three more were stopped unfinished.", "properties": {"electron barrier": {"bar": "missed, with an error in a change of substrate of 0.63 eV, against a bar of 0.40 and 1.31 for predicting no change", "least_change_taken_as_resolved": "0.65 eV"}, "hole barrier": {"bar": "missed, with an error in a change of substrate of 0.80 eV, against a bar of 0.40 and 1.71 for predicting no change", "least_change_taken_as_resolved": "0.8 eV"}}, "failed": {"a barrier's change between two metals on one substrate": "an error of 0.44 eV, against a bar of 0.40 and 0.38 for predicting no change", "work of separation": "an error in a change of 1.04 J/m², against a bar of 0.45 and 0.54 for predicting no change"}}, "known_limit": "Against measurements of liquid metals on crystals with a gap, this method's works of separation did worse than predicting no change. They are those of ideal, clean faces, and can be many times the measured ones, above all on diamond, SiC and nitrides. Our DFT code often warns that a k-mesh, which is shifted off Γ, lacks the crystal's symmetry. For 107 bulk crystals with that warning, the HSE06 gaps were within 0.1 eV of VASP's. Its effect on the slabs is untested.", "warnings": ["Only those faces of Ti₅Si₄ that have small cells were tried, so it may have one of lower energy.", "Nothing tests how far the two crystals would react in time, or whether this interface could be grown. Other faces, endings or oxygen contents can give very different values."], "caution": "Some of these results are doubtful; see the notes after them.", "substrate": {"formula": "BAs", "space_group": "F-43m", "lattice_lengths_A": [4.78, 4.78, 4.78], "face": "(100)", "cells_in_the_ending": 4, "outer_planes_before_relaxing": "As₂, B₄ at 1.2 Å, As₄ at 2.4 Å", "on_the_relaxed_bare_face": "each element's outermost atom lies at a depth of 0.0 Å for As and 1.1 Å for B", "hse06_gap_eV": 1.75, "r2scan_rvv10_gap_without_spin_orbit_coupling_eV": 1.34, "spin_orbit_coupling_included": true, "bare_ionisation_energy_eV": 5.48, "bare_electron_affinity_eV": 3.72}, "film": {"formula": "Ti5Si4", "space_group": "P4_12_12", "lattice_lengths_A": [6.679, 6.679, 12.144], "face": "(001)", "cells_in_the_ending": 1, "outer_planes_before_relaxing": "Si, Ti at 0.4 Å, Ti at 0.8 Å, Ti at 1.2 Å (the cut goes through a plane of Si₂, and leaves it partly filled, with Si)", "on_the_relaxed_bare_face": "each element's outermost atom lies at a depth of 0.0 Å for Si and 0.7 Å for Ti", "note": "The lattice lengths are the unstrained crystal's, and the bare levels the strained film's.", "bare_work_function_eV": 4.03}, "fit": "1 cell of Ti₅Si₄(001) on 4 of BAs(100), with [100] along [011], in 45.7 Å² and 116 atoms; the film is strained by +1.2% and +1.2% in the plane and −0.4% along its normal", "values": {"electron_barrier_eV": 1.28, "hole_barrier_eV": 0.47, "work_of_separation_J_per_m2": 3.49, "shortest_distance_across_A": 2.08, "interface_dipole_eV": -0.98}, "standard_errors": {}, "definitions": {"electron_barrier_eV": "The substrate's conduction edge less the Fermi level.", "hole_barrier_eV": "The Fermi level less the substrate's valence edge.", "work_of_separation_J_per_m2": "The energy to part the interface into two relaxed slabs, with the film still strained.", "shortest_distance_across_A": "The shortest distance between an atom of the substrate and one of the film.", "interface_dipole_eV": "How far joining raises the film's levels against the substrate's, from where a common vacuum level puts them."}, "search": ["the learned potential PET-MAD, with D3's dispersion, relaxed 96 placings of 6 pairs of endings, and has a work of separation of 3.72 J/m² for this one", "BAs(100) is made neutral by a partly filled outer plane, and ends, before relaxing and in 4 cells of its face, in As₂, B₄ at 1.2 Å, As₄ at 2.4 Å", "Ti₅Si₄ ends, before relaxing and in one cell of its face, in Si, Ti at 0.4 Å, Ti at 0.8 Å, Ti at 1.2 Å (the cut goes through a plane of Si₂, and leaves it partly filled, with Si)", "Ti₅Si₄ is chiral, and the search may have laid it in either hand"], "other_endings": ["in the same DFT with Ti₅Si₄ ending in Ti, Ti at 0.4 Å, Si₂ at 0.9 Å, Ti₂ at 1.5 Å, which ranks 0.29 J/m² behind: electron barrier 1.33 eV, hole barrier 0.42 eV, dipole −1.42 eV and work of separation 3.06 J/m², with a bare work function of 3.63 eV for Ti₅Si₄ and Si–B nearest across (its joined cell's furthest atom, of B, moved 0.82 Å; less sure, for states deep in a bare slab's gap)", "in the same DFT with BAs ending in B₂, As₄ at 1.2 Å, B₄ at 2.4 Å, which ranks 1.30 J/m² behind: electron barrier 1.12 eV, hole barrier 0.63 eV, dipole −0.56 eV and work of separation 2.59 J/m², with a bare ionisation energy of 5.22 eV for BAs and Si–B nearest across (its joined cell's furthest atom, of Ti, moved 0.32 Å; less sure, for states deep in a bare slab's gap)"], "bonding": "shortest distance across 2.08 Å (Si–B, the film's atom first); contacts within 1.17 times their covalent radii and 0.7 Å of both atoms' shortest: Si–B 4.4 per nm² at 2.08–2.22 Å, Ti–B 8.8 per nm² at 2.28–2.84 Å, Ti–As 13.1 per nm² at 2.37–3.03 Å, Si–As 2.2 per nm² at 2.54 Å", "structure": {"cell_A": [[6.761, 0.0, 0.0], [0.0, 6.761, 0.0], [0.0, 0.0, 50.4]], "symbols": "As As B B B B As As As As B B B B As As As As B B B B As As As As B B B B As As As As B B B B As As As As B B B B As As As As B B B B As As As As B B B B As As As As B B B B As As As As B B B B As As Si Ti Ti Si Si Ti Ti Ti Si Si Ti Ti Si Si Ti Ti Ti Si Si Ti Ti Si Si Ti Ti Ti Si Si Ti Ti Si Si Ti Ti Ti Si", "substrate_atoms": 80, "positions_from_the_learned_potential_A": [[3.38, 2.13, 7.17], [3.38, 4.65, 7.17], [4.37, 5.01, 8.91], [4.37, 1.76, 8.91], [2.39, 5.01, 8.91], [2.39, 1.76, 8.91], [5.02, 3.38, 9.92], [4.97, 0.0, 9.79], [1.74, 3.38, 9.93], [1.8, 0.0, 9.79], [0.0, 0.0, 10.93], [6.76, 3.38, 11.05], [3.38, 0.0, 11.16], [3.38, 3.38, 11.23], [0.0, 5.09, 12.23], [0.0, 1.68, 12.23], [3.38, 5.08, 12.34], [3.38, 1.68, 12.33], [1.69, 1.69, 13.47], [1.69, 5.07, 13.47], [5.07, 1.69, 13.47], [5.07, 5.07, 13.47], [1.69, 0.0, 14.67], [1.69, 3.38, 14.67], [5.07, 0.0, 14.67], [5.07, 3.38, 14.67], [3.38, 3.38, 15.86], [3.38, 0.0, 15.86], [0.0, 3.38, 15.86], [0.0, 0.0, 15.86], [3.38, 1.69, 17.06], [3.38, 5.07, 17.06], [0.0, 1.69, 17.06], [0.0, 5.07, 17.06], [5.07, 5.07, 18.25], [5.07, 1.69, 18.25], [1.69, 5.07, 18.25], [1.69, 1.69, 18.25], [5.07, 3.38, 19.45], [5.07, 0.0, 19.45], [1.69, 3.38, 19.45], [1.69, 0.0, 19.45], [0.0, 0.0, 20.64], [0.0, 3.38, 20.64], [3.38, 0.0, 20.64], [3.38, 3.38, 20.64], [0.0, 5.07, 21.84], [0.0, 1.69, 21.84], [3.38, 5.07, 21.84], [3.38, 1.69, 21.84], [1.69, 1.69, 23.03], [1.69, 5.07, 23.03], [5.07, 1.69, 23.03], [5.07, 5.07, 23.03], [1.69, 0.0, 24.23], [1.69, 3.38, 24.23], [5.07, 0.0, 24.23], [5.07, 3.38, 24.23], [3.38, 3.38, 25.42], [3.38, 0.0, 25.42], [0.0, 3.38, 25.42], [0.0, 0.0, 25.42], [3.38, 1.7, 26.62], [3.38, 5.06, 26.63], [6.76, 1.7, 26.59], [0.01, 5.06, 26.61], [5.09, 5.04, 27.8], [5.1, 1.7, 27.78], [1.68, 5.08, 27.83], [1.65, 1.69, 27.79], [5.17, 3.35, 29.04], [5.09, 0.0, 28.92], [1.64, 3.35, 29.02], [1.61, 0.03, 29.01], [6.68, 0.09, 30.18], [0.02, 3.38, 30.42], [3.37, 0.04, 30.05], [3.39, 3.33, 30.09], [3.46, 5.07, 31.08], [3.73, 1.65, 31.33], [3.72, 1.5, 43.23], [5.29, 3.31, 42.94], [1.89, 6.71, 42.86], [3.2, 4.66, 42.37], [0.53, 2.01, 42.28], [5.23, 0.04, 41.73], [0.65, 4.58, 41.48], [2.84, 2.38, 40.93], [4.91, 4.38, 40.69], [0.85, 0.33, 40.53], [2.83, 5.68, 39.97], [6.21, 2.36, 39.9], [4.26, 0.93, 39.34], [1.5, 3.71, 39.18], [6.25, 5.69, 38.81], [4.04, 3.5, 38.42], [1.86, 1.3, 38.03], [3.86, 6.01, 37.66], [6.59, 3.29, 37.47], [5.19, 1.33, 36.95], [1.85, 4.72, 36.89], [0.45, 6.68, 36.34], [3.17, 2.61, 36.19], [5.18, 4.68, 35.81], [2.98, 0.11, 35.35], [0.78, 2.32, 35.04], [5.6, 0.41, 34.63], [2.72, 4.26, 34.52], [0.75, 5.66, 33.91], [4.13, 2.24, 33.86], [6.1, 3.64, 33.36], [1.97, 0.97, 33.09], [4.37, 5.58, 33.19], [6.38, 1.21, 32.13], [1.7, 3.4, 32.05], [6.63, 5.28, 31.5]], "relaxed_positions_A": [[3.38, 2.13, 7.17], [3.38, 4.65, 7.17], [4.37, 5.01, 8.91], [4.37, 1.76, 8.91], [2.39, 5.01, 8.91], [2.39, 1.76, 8.91], [5.02, 3.38, 9.92], [4.97, 0.0, 9.79], [1.74, 3.38, 9.93], [1.8, 0.0, 9.79], [0.0, 0.0, 10.93], [6.76, 3.38, 11.05], [3.38, 0.0, 11.16], [3.38, 3.38, 11.23], [0.0, 5.09, 12.23], [0.0, 1.68, 12.23], [3.38, 5.08, 12.34], [3.38, 1.68, 12.33], [1.69, 1.69, 13.47], [1.69, 5.07, 13.47], [5.07, 1.69, 13.47], [5.07, 5.07, 13.47], [1.69, 0.0, 14.67], [1.69, 3.38, 14.67], [5.07, 0.0, 14.67], [5.07, 3.38, 14.67], [3.38, 3.38, 15.86], [3.38, 0.0, 15.86], [0.0, 3.38, 15.86], [0.0, 0.0, 15.86], [3.38, 1.69, 17.06], [3.38, 5.07, 17.06], [0.0, 1.69, 17.06], [0.0, 5.07, 17.06], [5.07, 5.07, 18.25], [5.07, 1.69, 18.25], [1.69, 5.07, 18.25], [1.69, 1.69, 18.25], [5.07, 3.38, 19.45], [5.07, 0.0, 19.45], [1.69, 3.38, 19.45], [1.69, 0.0, 19.45], [0.0, 0.0, 20.64], [0.0, 3.38, 20.64], [3.38, 0.0, 20.64], [3.38, 3.38, 20.64], [0.0, 5.07, 21.84], [0.0, 1.69, 21.84], [3.38, 5.07, 21.84], [3.38, 1.69, 21.84], [1.69, 1.69, 23.03], [1.69, 5.07, 23.03], [5.07, 1.69, 23.03], [5.07, 5.07, 23.03], [1.69, 0.0, 24.23], [1.69, 3.38, 24.23], [5.07, 0.0, 24.23], [5.07, 3.38, 24.23], [3.38, 3.38, 25.42], [3.38, 0.0, 25.42], [0.0, 3.38, 25.42], [0.0, 0.0, 25.42], [3.37, 1.7, 26.62], [3.38, 5.06, 26.63], [6.75, 1.7, 26.59], [0.0, 5.06, 26.62], [5.08, 5.04, 27.81], [5.08, 1.7, 27.79], [1.68, 5.08, 27.84], [1.65, 1.7, 27.8], [5.16, 3.36, 29.05], [5.07, 0.0, 28.93], [1.65, 3.36, 29.03], [1.61, 0.04, 29.01], [6.67, 0.12, 30.17], [0.03, 3.4, 30.41], [3.35, 0.02, 30.06], [3.4, 3.32, 30.12], [3.43, 5.07, 31.13], [3.72, 1.62, 31.36], [3.75, 1.51, 43.27], [5.32, 3.32, 42.98], [1.92, 6.72, 42.9], [3.23, 4.67, 42.41], [0.56, 2.02, 42.32], [5.26, 0.05, 41.77], [0.68, 4.59, 41.52], [2.87, 2.39, 40.97], [4.94, 4.38, 40.73], [0.88, 0.34, 40.57], [2.86, 5.69, 40.01], [6.24, 2.37, 39.95], [4.29, 0.94, 39.39], [1.53, 3.72, 39.22], [6.28, 5.7, 38.86], [4.07, 3.51, 38.46], [1.89, 1.31, 38.08], [3.89, 6.02, 37.7], [6.62, 3.3, 37.52], [5.22, 1.33, 36.98], [1.88, 4.71, 36.91], [0.5, 6.69, 36.38], [3.2, 2.62, 36.22], [5.24, 4.7, 35.83], [3.03, 0.1, 35.39], [0.81, 2.35, 35.06], [5.67, 0.42, 34.67], [2.77, 4.26, 34.54], [0.81, 5.67, 33.93], [4.17, 2.23, 33.9], [6.12, 3.66, 33.41], [2.03, 0.98, 33.14], [4.44, 5.62, 33.21], [6.43, 1.2, 32.16], [1.7, 3.38, 32.06], [6.67, 5.31, 31.53]], "largest_force_eV_per_A": 0.019}, "notes_on_the_results": {"warnings": ["The slab of BAs carries a field, by which its levels are put 0.13 eV lower at the interface than in its middle. The values are less sure for that.", "Alone, the slab of BAs has states deep in its gap, as a face that isn't fully reconstructed does. Its bare levels, the dipole and the work may therefore be far from a real surface's, and so may the line-up where the crystals hardly bond."]}, "run_times": ["structure search with the learned potential PET-MAD and D3 (116 atoms): 506 s on 16 vCPUs (AMD EPYC).", "r²SCAN+rVV10 potentials and edges of a bulk crystal in our DFT code (2 atoms): 4 s on 16 vCPUs (AMD EPYC).", "HSE06 band edges of a bulk crystal in our DFT code (2 atoms): 8 s on 16 vCPUs (Intel Xeon).", "r²SCAN+rVV10 relaxation of a slab in our DFT code, 7 runs (36 to 116 atoms): 78 to 876 s each on 16 vCPUs (Intel Xeon).", "r²SCAN+rVV10 single point of a slab in our DFT code, 7 runs (36 to 116 atoms): 51 to 627 s each on 16 vCPUs (AMD EPYC, Intel Xeon)."]}